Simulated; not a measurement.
{"subject": "Segregation of Pb to the Σ7 (321)[-111] symmetric tilt boundary of Au (fcc)", "series": ["Guests at the Σ7 (321)[-111] symmetric tilt boundary of Au (fcc), in which the guest changes", "Pb at the grain boundaries of Au (fcc), in which the boundary changes", "Pb at the Σ7 (321)[-111] symmetric tilt boundary of fcc metals, in which the host changes"], "method": "Plane-wave PAW r²SCAN, at a cutoff of 420 eV, with no spin–orbit coupling, zero-point energy or entropy. The periodic cell has 132 sites and one guest for every 0.95 nm² of the boundary, 9.2 Å from its images. Its size is fixed, and its second boundary, whose atoms are held, is 12.4 Å away. The learned potential PET-MAD proposed forms at the boundary from 22 starts. r²SCAN relaxed 7 of those forms, mostly the likeliest to be lowest. The perfect crystal, in a cell of 108 sites, was searched likewise. The starts had the guest both on sites and in holes, and an atom that it replaces goes to the perfect crystal. A guest beside a vacancy wasn't tried, and a large one may lie lower there. Relaxations ran to 0.015 eV/Å, looser than the program's default, on 4 k-points with a Gaussian smearing of 0.25 eV. Each energy is a single point on 24 k-points, at a smearing of 0.15 eV, with a search for lower electronic states, extrapolated to no smearing. In those the program solves a few k-points and interpolates to the rest, which isn't its default, and the search's trials take a coarser mesh. The other cells' meshes are about as dense. The other methods are such single points on r²SCAN's lowest structures, scaled to their own volume of Au: PBEsol (330 eV, lengths × 0.9893) and RPBE (330 eV, lengths × 1.0183). Neighbours are an element's atoms up to 1.25 times as far as its nearest. A segregation energy is a form's energy less that of the guest's lowest form in the perfect crystal, so a negative one means that the boundary binds it. Whether the guest would dissolve or precipitate isn't tested.", "known_errors": "In our tests on 14 cases in metals, twice the area moved the lowest segregation energy by 0.04 eV on average (6% of the mean size, and at most 0.20 eV), and the change in the work of separation by 0.05 eV on average (5% of the mean size, and at most 0.39 eV). Harder searches on other potentials found a form over 0.05 eV lower, in the bulk or at the boundary, in none of 40 random cases, and on the faces in 1 of 40.", "lab_check": "This sort missed its lab check, of segregation energies in metals. Differences between guests' enthalpies in one metal were off by 0.43 eV, or 139% of their measured size. The median of three of our higher-energy boundaries stood for a polycrystal. Ours is the lowest site's energy at 0 K, while a measurement is made hot, and averages over many sites.", "clean_boundary": {"method": "r²SCAN", "crystal": "fcc", "sigma": 7, "disorientation_deg": 38.21, "energy_J_m2": 0.347, "excess_volume_A": 0.29, "work_of_separation_J_m2": 1.75, "roomiest_hole_radius_A": 2.3, "roomiest_hole_radius_in_the_bulk_A": 2.06, "repeat_in_coincidence_cells": 1, "found_by": "A search of 2,826 trials on interatomic potentials, ranked by the learned PET-MAD, varied the grains' slide, the boundary's number of atoms and its repeat, at the crystal's composition. r²SCAN relaxed the lowest candidates, and this is the lowest of those that ended soundly, or the simplest that ties with it."}, "in_the_perfect_crystal": [{"form": "in place of Au", "r²SCAN": {"site_without_the_guest": {"neighbours": "12 Au at a mean 2.92 Å", "Voronoi_volume_A3": 17.5}, "guest_to_neighbours_A": {"Au": [2.99, 2.99, 2.99, 2.99, 2.99, 2.99, 2.99, 2.99, 2.99, 2.99, 3.0, 3.0]}, "guest_Voronoi_volume_A3": 19.0, "largest_move_of_the_host_A": 0.08, "guest_Bader_charge_e": 0.73}}], "at_the_boundary": [{"form": "in place of Au, 1.4 Å from the plane", "such_places_per_nm2": 6.28, "r²SCAN": {"site_without_the_guest": {"neighbours": "11 Au at a mean 2.93 Å", "Voronoi_volume_A3": 18.7}, "guest_off_that_site_A": 0.35, "guest_to_neighbours_A": {"Au": [2.88, 2.92, 2.93, 2.98, 2.98, 3.0, 3.1, 3.16, 3.23, 3.31, 3.33, 3.39]}, "guest_Voronoi_volume_A3": 21.2, "largest_move_of_the_host_A": 0.3, "guest_Bader_charge_e": 0.78, "segregation_energy_eV": -0.63}}, {"form": "in place of Au, 1.0 Å from the plane (the roomiest site)", "such_places_per_nm2": 6.28, "r²SCAN": {"site_without_the_guest": {"neighbours": "10 Au at a mean 2.90 Å", "Voronoi_volume_A3": 18.9}, "guest_to_neighbours_A": {"Au": [2.81, 2.85, 2.89, 2.93, 2.96, 3.05, 3.05, 3.2, 3.23, 3.34, 3.34]}, "guest_Voronoi_volume_A3": 21.0, "largest_move_of_the_host_A": 0.2, "guest_Bader_charge_e": 0.78, "segregation_energy_eV": -0.6}}, {"form": "in place of Au, 2.0 Å from the plane", "such_places_per_nm2": 6.28, "r²SCAN": {"site_without_the_guest": {"neighbours": "12 Au at a mean 2.97 Å", "Voronoi_volume_A3": 18.5}, "guest_to_neighbours_A": {"Au": [2.9, 2.94, 2.94, 2.97, 2.98, 3.06, 3.07, 3.12, 3.13, 3.2, 3.21, 3.26]}, "guest_Voronoi_volume_A3": 20.6, "largest_move_of_the_host_A": 0.3, "guest_Bader_charge_e": 0.78, "segregation_energy_eV": -0.47}}, {"form": "in place of Au, 0.6 Å from the plane", "such_places_per_nm2": 6.28, "r²SCAN": {"site_without_the_guest": {"neighbours": "9 Au at a mean 2.81 Å", "Voronoi_volume_A3": 18.0}, "guest_to_neighbours_A": {"Au": [2.85, 2.86, 2.87, 2.89, 2.91, 2.94, 2.95, 2.99, 3.07]}, "guest_Voronoi_volume_A3": 20.2, "largest_move_of_the_host_A": 0.24, "guest_Bader_charge_e": 0.74, "segregation_energy_eV": -0.41}}, {"form": "in place of Au, 2.6 Å from the plane", "such_places_per_nm2": 6.28, "r²SCAN": {"site_without_the_guest": {"neighbours": "11 Au at a mean 2.89 Å", "Voronoi_volume_A3": 18.1}, "guest_to_neighbours_A": {"Au": [2.86, 2.88, 2.89, 2.89, 3.01, 3.03, 3.04, 3.05, 3.11, 3.14, 3.14]}, "guest_Voronoi_volume_A3": 20.1, "largest_move_of_the_host_A": 0.17, "guest_Bader_charge_e": 0.75, "segregation_energy_eV": -0.29}}, {"form": "in place of Au, 3.7 Å from the plane", "such_places_per_nm2": 6.28, "r²SCAN": {"site_without_the_guest": {"neighbours": "12 Au at a mean 2.93 Å", "Voronoi_volume_A3": 17.8}, "guest_to_neighbours_A": {"Au": [2.98, 2.98, 2.98, 2.99, 2.99, 3.01, 3.01, 3.02, 3.04, 3.16, 3.21, 3.21, 3.71]}, "guest_Voronoi_volume_A3": 19.9, "largest_move_of_the_host_A": 0.36, "guest_Bader_charge_e": 0.75, "segregation_energy_eV": -0.26}}, {"form": "in place of Au, 3.2 Å from the plane (the tightest site)", "such_places_per_nm2": 6.28, "r²SCAN": {"site_without_the_guest": {"neighbours": "12 Au at a mean 2.91 Å", "Voronoi_volume_A3": 17.4}, "guest_to_neighbours_A": {"Au": [2.88, 2.94, 2.96, 2.97, 2.97, 2.98, 2.98, 2.99, 3.0, 3.04, 3.04, 3.12]}, "guest_Voronoi_volume_A3": 18.9, "largest_move_of_the_host_A": 0.17, "guest_Bader_charge_e": 0.74, "segregation_energy_eV": -0.07}}], "lowest_form": {"segregation_energy_eV": {"r²SCAN": -0.63, "PBEsol": -0.68, "RPBE": -0.55}, "agreement": "The methods agree on the sign. In r²SCAN, PBEsol and RPBE the boundary binds the guest. They span 0.13 eV, or 19% of the largest."}, "cohesion": {"method": "The cell is parted at the weakest cut that was found for the clean boundary (others may be as weak) by 13 Å of vacuum, with a dipole correction, and relaxed. The change in the work of separation is the guest's energy on the faces less that in its lowest form at the boundary (Rice and Wang's measure), so a positive one strengthens it and a negative one embrittles it. This is ideal brittle parting, with no plasticity, and it matters only as far as the guest gathers there. r²SCAN relaxed 4 of the potential's forms on the faces. Some places that would also draw an added Au atom out of the perfect crystal aren't counted for an added guest.", "lab_check": "This sort passed its lab check, of the sign of a guest's effect on cohesion in metals. Most of those measurements are loose, and the size of the change is unchecked.", "with_the_guest_in_its_lowest_form_on_or_just_under_either_face": {"form": "in place of Au, 0.5 Å beyond the outermost plane of a face", "r²SCAN": {"site_without_the_guest": {"neighbours": "6 Au at a mean 2.79 Å"}, "guest_off_that_site_A": 0.48, "guest_to_neighbours_A": {"Au": [2.91, 2.97, 2.99, 3.01, 3.03, 3.13]}, "largest_move_of_the_host_A": 0.12, "guest_Bader_charge_e": 0.71, "change_in_work_function_eV": -0.34, "segregation_energy_eV": -1.62}, "change_in_work_of_separation_eV_per_guest": {"r²SCAN": -1.0, "PBEsol": -1.04, "RPBE": -0.72}, "at_this_coverage": {"r²SCAN": {"J_m2": -0.17, "percent_of_the_clean_work": -9.6}}, "agreement": "The methods agree on the sign. In r²SCAN, PBEsol and RPBE it lowers the work of separation of the boundary. They span 0.32 eV, or 31% of the largest."}, "with_the_guest_left_where_that_cut_finds_it": {"form": "in place of Au, 0.3 Å beyond the outermost plane of a face", "r²SCAN": {"site_without_the_guest": {"neighbours": "9 Au at a mean 2.90 Å"}, "guest_off_that_site_A": 1.23, "guest_to_neighbours_A": {"Au": [2.82, 2.92, 3.03, 3.06, 3.27, 3.42, 3.45]}, "largest_move_of_the_host_A": 0.45, "guest_Bader_charge_e": 0.75, "change_in_work_function_eV": -0.32, "segregation_energy_eV": -1.32}, "change_in_work_of_separation_eV_per_guest": {"r²SCAN": -0.69, "PBEsol": -0.63, "RPBE": -0.49}, "at_this_coverage": {"r²SCAN": {"J_m2": -0.12, "percent_of_the_clean_work": -6.6}}, "agreement": "The methods agree on the sign. In r²SCAN, PBEsol and RPBE it lowers the work of this parting, which isn't the easiest. They span 0.20 eV, or 29% of the largest."}}, "structure": {"about": "The lowest form at the boundary, relaxed in r²SCAN, in Å, from the guest outwards. The boundary is normal to z.", "cell": [[9.525, -4.455, 0.0], [2.381, 8.91, 0.0], [0.0, 0.0, 24.838]], "atoms": "Pb 0.00 0.00 0.00; Au 1.51 -1.67 1.80; Au -2.39 -1.59 0.56; Au 0.00 2.78 -0.91; Au 1.31 1.18 2.40; Au -2.70 1.22 0.31; Au 2.38 0.96 -1.54; Au 2.30 -1.87 -0.91; Au -0.02 0.69 -3.09; Au -2.42 -0.56 -2.07; Au -0.12 -3.29 0.25; Au -0.04 -2.17 -2.52; Au -0.93 2.76 1.73; Au 2.47 2.83 0.56; Au -1.11 -1.91 3.11; Au -1.13 0.88 3.85; Au -2.39 2.29 -2.44; Au -3.44 -0.26 2.74; Au -2.41 -3.42 -1.51; Au 2.34 -0.94 -3.67; Au 3.73 -0.21 2.74; Au 1.22 -0.71 4.47; Au 4.69 1.23 0.12; Au -2.34 4.29 -0.22; Au 4.71 -1.50 0.54; Au 2.40 3.88 -2.07; Au -0.02 3.54 -3.68; Au -4.83 0.95 -1.49; Au 1.32 4.20 2.69; Au 2.42 -4.63 -0.21; Au 4.75 -0.60 -2.10; Au -4.83 -1.84 -0.90; Au 2.37 1.96 -4.26; Au -3.50 2.56 3.10; Au -2.38 0.37 -4.77; Au 1.25 -3.57 3.86; Au 3.63 -3.38 2.20; Au 2.36 -3.79 -3.11; Au -0.02 -1.25 -5.30; Au -2.39 -2.50 -4.25; Au 3.69 2.60 3.17; Au 1.24 2.25 5.00; Au 4.75 2.29 -2.57; Au -1.15 3.74 4.43; Au -1.18 5.51 2.21; Au -0.02 1.63 -5.85; Au -4.79 -0.93 -3.69; Au -5.70 -1.68 1.76; Au -1.18 -0.99 6.02; Au -0.01 -4.10 -4.79; Au -3.50 -2.25 4.88; Au -2.40 5.12 -3.09; Au 3.64 -2.24 4.88; Au -3.53 0.64 5.47; Au 3.60 0.63 5.48; Au -2.39 3.20 -5.27; Au -4.77 1.93 -4.23; Au 4.75 0.35 -4.79; Au -1.16 -3.82 5.46; Au 2.38 0.03 -6.41; Au 2.37 -2.83 -5.85; Au -1.16 1.89 6.62; Au 1.23 -2.58 6.62; Au 1.21 0.30 7.16; Au -3.50 5.34 3.86; Au -2.38 -1.59 -6.98; Au 3.63 -5.14 4.44; Au -3.55 3.47 6.01; Au 0.00 4.49 -6.42; Au 2.38 2.87 -7.00; Au -4.75 0.03 -6.42; Au -0.01 -0.30 -7.99; Au -2.39 1.26 -7.55; Au 2.37 -5.71 -5.32; Au -0.01 -3.19 -7.56; Au 1.23 -5.44 6.04; Au 1.22 3.17 7.70; Au -3.55 -1.30 7.67; Au 3.60 -1.30 7.67; Au 4.76 -1.59 -6.98; Au -1.16 4.76 7.13; Au -2.40 6.06 -5.85; Au -1.18 -2.87 8.21; Au -1.16 0.00 8.79; Au -0.01 2.60 -8.60; Au 3.61 -4.15 7.14; Au 4.75 1.26 -7.56; Au -3.56 1.58 8.21; Au 3.59 1.58 8.22; Au 2.38 -1.86 -8.59; Au -2.39 4.15 -7.99; Au 1.21 -1.61 9.36; Au 2.37 0.92 -9.23; Au 2.38 -4.75 -7.99; Au -3.53 6.34 6.60; Au -1.17 2.85 9.36; Au 1.23 -4.45 8.79; Au -4.77 -1.86 -8.59; Au 1.20 1.24 9.94; Au -2.47 -0.76 -9.78; Au -2.39 -3.54 -9.23; Au -4.77 0.92 -9.23; Au 0.05 -2.10 -10.23; Au -3.54 4.45 8.78; Au -0.16 0.66 -10.63; Au 2.30 3.70 -9.78; Au -2.33 2.35 -10.23; Au 4.68 -0.76 -9.78; Au -3.56 -0.32 10.36; Au 3.59 -0.32 10.37; Au -3.56 -3.22 9.93; Au 3.58 -3.22 9.93; Au -1.19 -1.87 10.96; Au 1.21 4.15 10.37; Au 2.22 -3.80 -10.63; Au 4.81 2.35 -10.23; Au -1.20 0.92 11.61; Au 3.59 -6.07 9.35; Au -3.57 2.58 10.96; Au 3.58 2.58 10.96; Au -2.54 5.11 -10.63; Au 1.19 -3.54 11.60; Au 1.11 -0.76 12.16; Au 3.41 0.66 -11.83; Au -3.73 0.66 -11.83; Au -1.35 -3.80 -11.83; Au 1.24 2.35 -12.23; Au -1.28 3.70 12.16; Au -3.52 -2.10 -12.23; Au 3.62 -2.10 -12.23; Au -3.57 5.37 11.60; Au 3.49 -5.21 12.16"}, "run_times": ["relaxations with the learned potential PET-MAD, which propose the guest's sites, 3 runs (108 to 132 atoms): 100 to 197 s each on 16 vCPUs (AMD EPYC).", "r²SCAN relaxation, 13 runs (108 to 132 atoms): 86 to 305 s each on 8 vCPUs (AMD EPYC).", "r²SCAN single point, with a search for lower electronic states, in the DFT code, 9 runs (108 to 132 atoms): 31 to 44 s each on one H200.", "r²SCAN single point, with a search for lower electronic states, in the DFT code, 3 runs (108 to 132 atoms): 36 to 47 s each on one H100.", "PBEsol stresses of the perfect crystal, for its lattice, in the DFT code (1 atoms): 5 s on 16 vCPUs (AMD EPYC).", "PBEsol single point, with a search for lower electronic states, in the DFT code, 6 runs (108 to 132 atoms): 18 to 28 s each on one H200.", "RPBE stresses of the perfect crystal, for its lattice, in the DFT code (1 atoms): 8 s on 16 vCPUs (AMD EPYC).", "RPBE single point, with a search for lower electronic states, in the DFT code, 2 runs (108 atoms): 15 to 17 s each on one H100.", "r²SCAN single point, with a search for lower electronic states, in the DFT code (132 atoms): 492 s on 16 vCPUs (AMD EPYC).", "PBEsol single point, with a search for lower electronic states, in the DFT code (132 atoms): 22 s on one H100.", "RPBE single point, with a search for lower electronic states, in the DFT code, 5 runs (132 atoms): 20 to 33 s each on one H200.", "r²SCAN relaxation, 4 runs (132 to 133 atoms): 11 to 19 s each on one H200.", "r²SCAN relaxation, 2 runs (132 atoms): 11 to 15 s each on one H100."]}